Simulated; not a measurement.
{"formula": "TaNb6Ni6", "space_group": "R-3m", "property": "plasma frequency and Fermi velocity", "method": {"name": "r²SCAN", "program": "The DFT code and BoltzTraP2 26.3.1", "known_error": "In our tests on 28 metals, its plasma frequencies missed the measured ones by 13% in the median and were mostly too high, most of all in the magnets Fe and FeSn, at 1.7 and 2.6 times the measured."}, "notes": ["BoltzTraP2 interpolated the bands from 968 irreducible k-points. The sums over the Fermi surface are at 300 K, without spin–orbit coupling. The plasma frequency is Drude's, unscreened. All electrons are taken to have one mean free path λ, which isn't calculated. Correlations that make electrons heavier are left out.", "These are the figures of the magnetic order that is given, and can change much with that order."], "caution": "The crystal's structure or ground state is in some doubt; see the notes after the results.", "values": {"plasma_frequency_eV": 2.85, "rms_fermi_velocity_1e5_m_per_s": 2.25, "resistivity_times_mean_free_path_1e-16_ohm_m2": 15.0, "lowest_plasma_frequency_eV": 2.64, "highest_plasma_frequency_eV": 3.23, "resistivity_times_mean_free_path_along_best_axis_1e-16_ohm_m2": 12.2, "resistivity_times_mean_free_path_along_worst_axis_1e-16_ohm_m2": 17.0, "spin_polarisation_of_current_percent": 1}, "structure": {"cell": {"a": 4.907, "c": 26.784}, "sites": [["Ta", "3a", 0, 0, 0], ["Nb", "6c", 0, 0, 0.1642], ["Nb", "6c", 0, 0, 0.3472], ["Nb", "6c", 0, 0, 0.4514], ["Ni", "18h", 0.1634, 0.8366, 0.7445]], "relaxed_in": "r²SCAN", "starting_structure": "a guess, made by putting other elements into another crystal's structure, and relaxing or resizing it with learned potentials"}, "ground_state": {"method": "r²SCAN", "program": "dft", "energy_above_hull_meV_per_atom": 0, "magnetic_order": "ferromagnetic", "kind_of_order_is_decided_in_this_method": false}, "notes_on_the_results": {"notes": ["The plasma frequency is 2.64 eV in the ab plane and 3.23 along c, with a root mean square of 2.85.", "The resistivity times λ is 17.0 × 10⁻¹⁶ Ω m² in the ab plane and 12.2 along c, with a harmonic mean of 15.0.", "The mean plasma frequency is 2.03 eV for the majority spin and 2.00 eV for the minority spin, which add in squares. In these sums the two spins have 0.38 and 0.50 states per eV and atom, with root-mean-square velocities of 2.45 and 2.09 × 10⁵ m/s. With one relaxation time, the current's spin polarisation is 1%, in favour of the majority spin.", "The remaining notes are on the crystal's structure and ground state.", "The magnetic order is undecided, since the lowest states are too close to rank with confidence. DFT often gives a metal weak moments that the real one lacks, so this one's may not be real."]}, "run_times": {"this_property": ["r²SCAN single point with band energies, 9 runs (13 atoms, 512 k-points, spin-polarised): from 20 s (bands at 50 k-points) to 55 s (bands at 322 k-points) on 16 vCPUs (AMD EPYC), summing to 6.4 min.", "BoltzTraP2, band interpolation and Boltzmann transport, 4 runs (13 atoms): from 5 s (17 bands, 50 irreducible k-points) to 13 s (18 bands, 968 irreducible k-points) on 4 vCPUs (AMD EPYC), summing to 30 s.", "Together these used 1.7 vCPU-hours."]}}